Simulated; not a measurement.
{"formula": "SrAt2", "space_group": "P-3m1", "property": "phonon spectrum", "method": {"name": "harmonic phonons by finite displacements in r²SCAN+rVV10", "program": "The DFT code for the forces and phonopy 4.13 for the interpolation, with our own scripts for the force constants and sums", "known_error": "In our tests of r²SCAN on insulators without moments, the highest optical frequency at Γ, without any longitudinal shift, was typically 1.3% from the measured one (91 crystals) and the entropy at 298 K 1.2% (62), with nine in ten within about 6 and 4%, but one soft polar mode was 30% too low."}, "notes": ["The force constants are from frozen waves at 13 distinct wavevectors, on a superlattice that is at least 19 Å across.", "The LO–TO splitting is from Born charges and ε∞ found by perturbation theory with r²SCAN.", "The optical frequencies at Γ are without the shift of the longitudinal modes.", "The sums over the modes are given whether or not the crystal survives to each temperature, and leave out anharmonicity and thermal expansion.", "An instability between the calculated wavevectors could be missed, as could a weak one to a uniform strain.", "The Debye temperature is that of a Debye spectrum with the same mean frequency, and can lie far from the usual one, which rests on the sound waves.", "The dispersion's lines are in the reciprocal axes of the conventional cell, and run from Γ up to the wave that doubles the primitive cell. A point with * is interpolated, which is least sure for the lowest branches, and can make a real mode imaginary. At ζ = 0 the longitudinal modes have their shift for that direction.", "The vibrations are calculated without spin–orbit coupling, which can shift them with such heavy atoms.", "The remaining notes are on the crystal's structure and ground state.", "Nearly all the compounds of At from which the hull is built are copies of like elements' compounds, so a missing competing phase is likelier than usual.", "Spin–orbit coupling, left out unless a result names it, is strong in At. In our r²SCAN tests it raised four astatides' formation energies by 0.2 eV per At atom, lowered KAtF₄'s by as much, and narrowed the astatides' gaps by up to 0.9 eV.", "The gap in r²SCAN+rVV10 is typically 20 to 30% too narrow, by our tests.", "With spin–orbit coupling a gap in r²SCAN+rVV10 is usually too narrow, so it needn't be nearer the real one than the gap without."], "structure": {"cell": {"a": 4.797, "c": 7.236}, "sites": [["Sr", "1a", 0, 0, 0], ["At", "2d", "1/3", "2/3", 0.2663]], "relaxed_in": "r²SCAN+rVV10", "starting_structure": "a guess, made by putting other elements into another crystal's structure, with its cell estimated from like compounds, by learned potentials and a fit to DFT's volumes"}, "values": {"has_imaginary_modes": false, "highest_frequency_cm-1": 145, "optical_frequencies_at_gamma_cm-1": [53, 53, 68, 104, 104, 132], "highest_longitudinal_frequency_at_gamma_cm-1": 145, "frequencies_at_zone_boundary_cm-1": {"A": [15, 15, 28, 50, 50, 62, 104, 104, 145], "L": [21, 28, 49, 52, 56, 65, 105, 106, 136], "M": [26, 32, 48, 49, 58, 62, 105, 106, 139]}, "dispersion_cm-1": {"(ζ, 0, 0)": {"ζ = 0": [0, 0, 0, 53, 53, 68, 104, 132, 134], "ζ = 1/8*": [10, 12, 20, 52, 54, 67, 105, 127, 134], "ζ = 1/4": [18, 22, 37, 51, 56, 64, 105, 116, 136], "ζ = 3/8*": [24, 29, 46, 50, 58, 62, 106, 108, 138], "ζ = 1/2": [26, 32, 48, 49, 58, 62, 105, 106, 139]}, "(ζ, ζ, 0)": {"ζ = 0": [0, 0, 0, 53, 53, 68, 104, 132, 134], "ζ = 1/6*": [17, 29, 39, 53, 55, 63, 106, 117, 133], "ζ = 1/4": [20, 38, 45, 56, 56, 61, 105, 114, 130], "ζ = 1/3*": [20, 43, 43, 57, 57, 61, 103, 122, 122], "ζ = 1/2": [26, 32, 48, 49, 58, 62, 105, 106, 139]}, "(0, 0, ζ)": {"ζ = 0": [0, 0, 0, 53, 53, 68, 104, 104, 145], "ζ = 1/8*": [6, 6, 10, 52, 52, 67, 104, 104, 145], "ζ = 1/4": [10, 10, 19, 51, 51, 65, 104, 104, 145], "ζ = 3/8*": [14, 14, 26, 51, 51, 63, 104, 104, 145], "ζ = 1/2": [15, 15, 28, 50, 50, 62, 104, 104, 145]}}, "density_of_states": {"bin_width_cm-1": 10, "percent_of_modes": [0, 6, 12, 7, 8, 21, 12, 0, 0, 0, 14, 7, 4, 8, 0]}, "mean_frequency_cm-1": 68, "mean_frequency_by_element_cm-1": {"Sr": 103, "At": 50}, "debye_temperature_of_the_mean_frequency_K": 131, "widest_gap_cm-1": 35, "branch_groups": [{"branches": 6, "range_cm-1": [0, 68], "kinetic_energy_percent": {"At": 92}}, {"branches": 3, "range_cm-1": [103, 145], "kinetic_energy_percent": {"Sr": 84, "At": 16}}], "zero_point_energy_meV_per_atom": 12.7, "vibrational_free_energy_meV_per_atom": {"50 K": 9, "100 K": -4, "200 K": -45, "298 K": -99, "600 K": -309, "1000 K": -647}, "vibrational_entropy_J_per_K_mol_atoms": {"50 K": 16.9, "100 K": 31.1, "200 K": 47.5, "298 K": 57.3, "600 K": 74.6, "1000 K": 87.3}, "isochoric_heat_capacity_J_per_K_mol_atoms": {"50 K": 17.9, "100 K": 22.6, "200 K": 24.3, "298 K": 24.7, "600 K": 24.9, "1000 K": 24.9}, "isochoric_specific_heat_at_298_K_J_per_g_K": 0.146, "mean_on_site_force_constant_N_per_m": {"Sr": 61, "At": 39}, "rms_displacement_along_one_axis_at_298_K_Å": {"Sr": 0.176, "At": 0.178}, "rms_displacement_along_one_axis_at_0_K_Å": {"Sr": 0.051, "At": 0.046}, "rms_displacement_by_axis_at_298_K_Å": {"Sr": {"c": 0.216, "perpendicular to c": 0.153}, "At": {"c": 0.17, "perpendicular to c": 0.182}}}, "ground_state": {"method": "r²SCAN+rVV10", "program": "dft", "energy_above_hull_meV_per_atom": 0, "magnetic_order": "none"}, "notes_on_the_results": {"notes": ["The zone's boundary is listed only where a wave doubles the cell. The softest mode there has 82% of its kinetic energy on At and 18% on Sr, and moves the atoms mostly perpendicular to c."]}, "run_times": {"this_property": ["r²SCAN+rVV10 single point, 16 runs: from 30 s (3 atoms, 192 k-points) to 5.8 min (6 atoms, 96 k-points) on 4 vCPUs (Intel Xeon), summing to 69 min.", "r²SCAN+rVV10 single point, 28 runs (12 atoms, 48 k-points): 92 s to 3.6 min each on 16 vCPUs (Intel Xeon), summing to 68 min.", "r²SCAN DFPT permittivity and Born charges with their ground state (3 atoms, 72 k-points, 72-point k-mesh for the field's response in a reduced basis, 600-point k-mesh for the sum of the electric susceptibility): 2.4 min on 4 vCPUs (Intel Xeon).", "phonopy, phonon spectrum and thermal properties from given force constants (3 atoms): 2 s on 4 vCPUs (AMD EPYC).", "phonopy, phonon density of states from given force constants (3 atoms): 1 s on 4 vCPUs (AMD EPYC).", "phonopy, phonon dispersion from given force constants (3 atoms): 1 s on 4 vCPUs (AMD EPYC).", "Together these used 23 vCPU-hours."]}}